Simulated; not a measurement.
{"material": "Im-3m Nb(111) on P-1 In₄Sn₃O₁₂(001)", "family": "metals on semiconductors and insulators", "design": {"substrate": "In4Sn3O12", "film": "Nb", "fit": 1}, "method": "One abrupt interface between two stoichiometric slabs in vacuum, at 0 K, with the film strained to the substrate. Indices are on the axes of each space group's standard setting. Each crystal was relaxed beforehand in r²SCAN+rVV10 in VASP. The learned potential PET-MAD ranked its faces and endings, and with D3 chose the arrangement, and but for magnetic metals and some other magnets set the film's thinning and inner displacements and each slab's far face, which DFT holds as they are. r²SCAN+rVV10 in our DFT code (PAW, 480 eV, dipole correction) relaxed up to 6 Å on each side of the interface, and the same atoms of each slab alone, for up to three pairs of endings. The values are those of the pair with the highest work of separation less the cost of its two cuts, which is the potential's less what the bare slabs gain in DFT. Band edges are those of the unstrained bulk crystals in HSE06, plus any spin–orbit shift from r²SCAN in VASP, lined up by the atoms' potentials in each slab's middle, and followed to the interface along any field there.", "check_against_measurements": {"summary": "The barriers were compared with published measurements on 249 pairs, whatever face was measured and with a pair's two barriers related by its measured gap, and were 0.45 eV off for electrons and 0.53 for holes (root mean square), with the largest misses on wide gaps. Their differences between two substrates under one metal beat predicting none, though for electrons only narrowly without the gaps of over 5 eV, but those between two metals on one substrate didn't: they were 0.44 eV off against 0.38, though 70% of those measured at 0.2 eV or more had the right sign. The works were compared with those of 62 pairs, mostly from liquid drops on ceramics or glass and then raised by 28% (the median by which the solid metals' calculated surface energies exceed their liquids' measured surface tensions), and were 0.76 J/m² too high on average, most of all on nitrides, SiC and diamond, and their differences were worse than predicting none (1.04 against 0.54 J/m²). The dipole is unchecked. Where two metals' barriers were calculated to differ by 0.65 eV or more, the measured difference was typically a third of that, so a ranking of metals is the calculation's, and may not hold in real contacts. The 25 electron barriers that were calculated at 0.6 eV or less, with 1.5 eV or more for holes, were 0.5 eV too low on average. About a fifth of the library was added after this comparison: most of its magnets, ordered alloys and semimetals, every crystal of over 24 atoms, and those with Pr, Nd or a noble gas. Eleven electron barriers with those metals, seven of them Cr's, were then 0.77 eV off, or 0.43 without Cr on BN, which was 2.2 eV too low. Three more were stopped unfinished.", "properties": {"electron barrier": {"bar": "missed, with an error in a change of substrate of 0.63 eV, against a bar of 0.40 and 1.31 for predicting no change", "least_change_taken_as_resolved": "0.65 eV"}, "hole barrier": {"bar": "missed, with an error in a change of substrate of 0.80 eV, against a bar of 0.40 and 1.71 for predicting no change", "least_change_taken_as_resolved": "0.8 eV"}}, "failed": {"a barrier's change between two metals on one substrate": "an error of 0.44 eV, against a bar of 0.40 and 0.38 for predicting no change", "work of separation": "an error in a change of 1.04 J/m², against a bar of 0.45 and 0.54 for predicting no change"}}, "known_limit": "Against measurements of liquid metals on crystals with a gap, this method's works of separation did worse than predicting no change. They are those of ideal, clean faces, and can be many times the measured ones, above all on diamond, SiC and nitrides.", "warnings": ["Only those faces of In₄Sn₃O₁₂ that have small cells were tried, so it may have one of lower energy.", "In₄Sn₃O₁₂ is an ordered cell, which stands for a crystal whose mixed atoms are usually disordered.", "Nothing tests how far the two crystals would react in time, or whether this interface could be grown. Other faces, endings or oxygen contents can give very different values."], "caution": "Some of these results are doubtful; see the notes after them.", "substrate": {"formula": "In4Sn3O12", "space_group": "P-1", "lattice_lengths_A": [6.178, 6.266, 12.492], "face": "(001)", "cells_in_the_ending": 1, "outer_planes_before_relaxing": "InO₂, SnO at 0.7 Å, O at 1.5 Å, InO at 1.9 Å", "on_the_relaxed_bare_face": "each element's outermost atom lies at a depth of 0.0 Å for O, 0.4 Å for In and 1.2 Å for Sn", "hse06_gap_eV": 2.78, "r2scan_rvv10_gap_without_spin_orbit_coupling_eV": 1.78, "spin_orbit_coupling_included": true, "bare_ionisation_energy_eV": 8.27, "bare_electron_affinity_eV": 5.49}, "film": {"formula": "Nb", "space_group": "Im-3m", "lattice_lengths_A": [3.294, 3.294, 3.294], "face": "(111)", "cells_in_the_ending": 1, "outer_planes_before_relaxing": "Nb, Nb at 1.0 Å, Nb at 1.9 Å, Nb at 2.9 Å", "note": "The lattice lengths are the unstrained crystal's, and the bare levels the strained film's.", "bare_work_function_eV": 3.9}, "fit": "4 cells of Nb(111) on 2 of In₄Sn₃O₁₂(001), with [1-21] along [110], in 76.4 Å² and 204 atoms; the film is strained by +2.0% and −0.4% in the plane and −1.2% along its normal", "values": {"electron_barrier_eV": -0.8, "hole_barrier_eV": 3.58, "work_of_separation_J_per_m2": 3.83, "shortest_distance_across_A": 2.01, "interface_dipole_eV": -0.79}, "standard_errors": {"work_of_separation_J_per_m2": 0.11, "electron_barrier_eV": 0.81, "hole_barrier_eV": 0.81, "interface_dipole_eV": 0.81, "shortest_distance_across_A": 0.04}, "definitions": {"electron_barrier_eV": "The substrate's conduction edge less the Fermi level.", "hole_barrier_eV": "The Fermi level less the substrate's valence edge.", "work_of_separation_J_per_m2": "The energy to part the interface into two relaxed slabs, with the film still strained.", "shortest_distance_across_A": "The shortest distance between an atom of the substrate and one of the film.", "interface_dipole_eV": "How far joining raises the film's levels against the substrate's, from where a common vacuum level puts them.", "standard_errors": "Rough allowances for tied endings, a field in a slab, charge in r²SCAN's bands or a semimetal's gap on the k-mesh. They aren't statistical, and leave out the method's own error."}, "search": ["the learned potential PET-MAD, with D3's dispersion, relaxed 48 placings of 3 pairs of endings, and has a work of separation of 4.16 J/m² for this one", "In₄Sn₃O₁₂ ends, before relaxing and in one cell of its face, in InO₂, SnO at 0.7 Å, O at 1.5 Å, InO at 1.9 Å"], "other_endings": ["in the same DFT with In₄Sn₃O₁₂ ending in SnO₂, InO at 0.6 Å, O at 1.4 Å, InO at 1.9 Å, which ranks 0.09 J/m² behind: electron barrier −0.55 eV, hole barrier 3.33 eV, dipole −0.94 eV and work of separation 3.61 J/m², with a bare ionisation energy of 8.17 eV for In₄Sn₃O₁₂ and Nb–O nearest across (its joined cell's furthest atom, of O, moved 2.14 Å; less sure, for charge in r²SCAN's own bands, a negative barrier, a rearranged joined cell and the start of a reaction or of mixing)", "in the same DFT with In₄Sn₃O₁₂ ending in InO, O at 0.5 Å, SnO at 1.3 Å, InO₂ at 1.9 Å (the cut goes through a plane of InO₂, and leaves it partly filled, with InO), which ranks 0.87 J/m² behind: electron barrier −0.46 eV, hole barrier 3.24 eV, dipole −1.37 eV and work of separation 2.95 J/m², with a bare ionisation energy of 8.50 eV for In₄Sn₃O₁₂ and Nb–O nearest across (its joined cell's furthest atom, of In, moved 1.12 Å; less sure, for charge in r²SCAN's own bands, a negative barrier and the start of a reaction or of mixing)", "another pair of endings ties with the first, in this ranking or in the potential's alone, so its values could have come first"], "bonding": "shortest distance across 2.01 Å (Nb–O, the film's atom first); contacts within 1.17 times their covalent radii and 0.7 Å of both atoms' shortest: Nb–O 20.9 per nm² at 2.01–2.39 Å, Nb–In 2.6 per nm² at 2.75–3.00 Å, Nb–Sn 1.3 per nm² at 2.85 Å", "structure": {"cell_A": [[5.167, 6.184, 0.0], [-7.189, 6.184, 0.0], [0.0, 0.0, 50.4]], "symbols": "O O In Sn O O In O O Sn O O In O In O Sn O O O O Sn O In O In O O Sn O O In O O Sn In O O O O In Sn O O In O O Sn O O In O In O Sn O O O O Sn O In O In O O Sn O O In O O Sn In O O O O In Sn O O In O O Sn O O In O In O Sn O O O O Sn O In O In O O Sn O O In O O Sn In O O O O In Sn O O In O O Sn O O In O In O Sn O O O O Sn O In O In O O Sn O O In O O Sn In O O Nb Nb Nb Nb Nb Nb Nb Nb Nb Nb Nb Nb Nb Nb Nb Nb Nb Nb Nb Nb Nb Nb Nb Nb Nb Nb Nb Nb Nb Nb Nb Nb Nb Nb Nb Nb Nb Nb Nb Nb Nb Nb Nb Nb Nb Nb Nb Nb Nb Nb Nb Nb", "substrate_atoms": 152, "positions_from_the_learned_potential_A": [[-2.74, 11.33, 7.48], [-5.38, 6.7, 7.73], [2.72, 6.0, 7.86], [1.92, 2.3, 8.65], [-3.28, 8.29, 8.28], [1.47, 4.24, 8.8], [-0.52, 5.46, 9.09], [0.37, 1.51, 9.67], [3.3, 6.16, 9.95], [-2.54, 8.14, 10.19], [-2.2, 10.11, 10.55], [-4.52, 8.65, 10.65], [2.34, 4.61, 10.95], [0.51, 5.73, 11.16], [-5.87, 7.65, 12.02], [-1.85, 7.93, 12.13], [-0.62, 4.43, 12.49], [3.56, 5.1, 12.61], [1.22, 3.58, 12.65], [-4.33, 7.72, 13.6], [-6.66, 6.21, 13.65], [-2.49, 6.87, 13.75], [-2.26, 9.63, 14.2], [2.75, 3.62, 14.26], [2.53, 5.56, 15.03], [-5.51, 6.76, 15.34], [1.41, 2.71, 15.61], [-1.88, 7.4, 15.68], [-0.5, 3.19, 16.12], [-0.28, 5.2, 16.5], [-3.45, 9.75, 16.74], [3.54, 5.77, 16.93], [-4.48, 7.01, 17.25], [0.32, 2.93, 18.0], [-4.79, 8.86, 18.06], [0.42, 5.59, 18.54], [2.31, 4.69, 18.72], [-1.66, 6.21, 18.72], [-5.54, 7.51, 19.61], [-3.33, 9.03, 19.62], [-1.44, 8.13, 19.8], [3.76, 4.86, 20.28], [-0.33, 4.61, 20.33], [-2.72, 6.71, 21.08], [-4.57, 7.95, 21.4], [2.43, 3.97, 21.59], [0.27, 2.34, 21.84], [0.49, 4.35, 22.22], [-5.32, 6.32, 22.66], [-2.43, 11.01, 22.73], [-1.69, 6.97, 22.99], [-3.55, 8.16, 23.3], [-3.77, 10.1, 24.07], [1.24, 4.09, 24.14], [-4.7, 6.85, 24.58], [0.48, 1.33, 24.68], [3.3, 6.0, 24.73], [-2.27, 10.15, 25.73], [-4.56, 8.63, 25.73], [0.64, 3.11, 25.79], [0.83, 5.81, 26.21], [4.84, 6.05, 26.25], [-1.59, 7.94, 27.12], [-3.42, 9.13, 27.41], [3.65, 5.18, 27.88], [1.34, 3.67, 27.73], [1.57, 5.64, 28.08], [-4.42, 7.66, 28.68], [-0.39, 5.92, 28.68], [0.66, 2.14, 29.07], [-2.48, 9.3, 29.37], [2.27, 5.69, 29.99], [-2.84, 11.22, 29.99], [-3.67, 8.13, 30.83], [-1.88, 6.83, 31.0], [0.96, 3.42, 30.92], [-1.73, 5.15, 7.48], [0.8, 6.7, 7.73], [-3.46, 6.0, 7.86], [0.91, 8.49, 8.65], [-2.27, 2.1, 8.28], [-4.71, 4.24, 8.8], [-1.53, 11.65, 9.09], [-0.64, 7.69, 9.67], [-2.88, 6.16, 9.95], [-1.52, 1.96, 10.19], [-1.19, 3.92, 10.55], [1.66, 8.65, 10.65], [-3.84, 4.61, 10.95], [-5.67, 5.73, 11.16], [0.3, 7.65, 12.02], [-0.84, 1.75, 12.13], [-1.63, 10.61, 12.49], [-2.62, 5.1, 12.61], [0.21, 9.77, 12.65], [1.85, 7.72, 13.6], [-0.49, 6.21, 13.65], [3.68, 6.87, 13.75], [-1.25, 3.45, 14.2], [-3.43, 3.62, 14.26], [-3.65, 5.56, 15.03], [0.67, 6.76, 15.34], [0.4, 8.9, 15.61], [-0.87, 1.21, 15.68], [-1.51, 9.38, 16.12], [-1.29, 11.39, 16.5], [-2.44, 3.56, 16.74], [-2.63, 5.77, 16.93], [1.7, 7.01, 17.25], [-0.7, 9.11, 18.0], [1.39, 8.86, 18.06], [-5.76, 5.59, 18.54], [-3.87, 4.69, 18.72], [4.52, 6.21, 18.72], [0.64, 7.51, 19.61], [-2.32, 2.85, 19.62], [-0.43, 1.95, 19.8], [-2.41, 4.86, 20.28], [-1.34, 10.79, 20.33], [3.46, 6.71, 21.08], [1.61, 7.95, 21.4], [-3.75, 3.97, 21.59], [-0.74, 8.52, 21.84], [-0.52, 10.53, 22.22], [0.86, 6.32, 22.66], [-1.42, 4.83, 22.73], [-0.68, 0.78, 22.99], [2.63, 8.16, 23.3], [-2.76, 3.92, 24.07], [0.23, 10.27, 24.14], [1.47, 6.85, 24.58], [-0.53, 7.51, 24.68], [-2.87, 6.0, 24.73], [-1.23, 3.95, 25.77], [1.59, 8.65, 25.74], [-0.43, 9.28, 25.8], [-5.35, 5.99, 26.39], [-1.36, 6.02, 26.36], [-0.4, 1.78, 27.16], [-2.28, 2.87, 27.37], [-2.69, 4.97, 27.92], [-0.04, 9.93, 27.74], [-4.66, 5.62, 28.28], [1.71, 7.65, 28.33], [-6.42, 6.17, 29.39], [-0.51, 8.24, 29.01], [-1.34, 2.74, 29.52], [-4.02, 5.34, 30.23], [-1.8, 5.01, 29.88], [1.98, 7.92, 30.49], [0.18, 1.16, 31.85], [-0.27, 10.05, 31.98], [-5.2, 6.27, 42.92], [-4.27, 3.69, 42.24], [-1.76, 10.38, 41.44], [-5.21, 6.25, 40.39], [-4.27, 3.68, 39.48], [-1.76, 10.36, 38.54], [-5.21, 6.23, 37.6], [0.88, 9.87, 36.67], [-1.81, 10.35, 35.66], [-5.22, 6.13, 34.68], [-4.29, 3.76, 33.72], [-2.22, 10.31, 32.82], [-5.44, 5.92, 31.7], [-1.61, 3.17, 42.92], [-0.68, 0.6, 42.24], [1.83, 7.29, 41.44], [-1.61, 3.16, 40.39], [-0.67, 0.58, 39.48], [1.83, 7.27, 38.54], [-1.61, 3.14, 37.6], [4.51, 6.73, 36.66], [1.84, 7.31, 35.82], [-1.48, 3.12, 34.72], [4.52, 6.74, 33.65], [1.87, 7.39, 33.19], [-1.0, 3.14, 31.83], [-0.82, 7.81, 42.92], [0.11, 5.24, 42.24], [-2.55, 5.74, 41.44], [-0.82, 7.8, 40.39], [0.11, 5.22, 39.48], [-2.55, 5.73, 38.54], [-0.83, 7.78, 37.6], [0.11, 5.19, 36.7], [-2.53, 5.66, 35.67], [-0.84, 7.83, 34.76], [0.13, 5.23, 33.91], [-2.35, 5.64, 32.73], [-0.65, 8.07, 31.99], [2.77, 4.72, 42.92], [-3.49, 8.33, 42.24], [1.04, 2.65, 41.44], [2.77, 4.71, 40.39], [-3.48, 8.31, 39.48], [1.05, 2.64, 38.54], [2.77, 4.69, 37.6], [-3.48, 8.26, 36.67], [1.07, 2.55, 35.73], [2.7, 4.66, 34.82], [-3.44, 8.06, 33.85], [1.33, 2.57, 32.9], [2.15, 4.94, 31.93]], "relaxed_positions_A": [[-2.74, 11.33, 7.48], [-5.38, 6.7, 7.73], [2.72, 6.0, 7.86], [1.92, 2.3, 8.65], [-3.28, 8.29, 8.28], [1.47, 4.24, 8.8], [-0.52, 5.46, 9.09], [0.37, 1.51, 9.67], [3.3, 6.16, 9.95], [-2.54, 8.14, 10.19], [-2.2, 10.11, 10.55], [-4.52, 8.65, 10.65], [2.34, 4.61, 10.95], [0.51, 5.73, 11.16], [-5.87, 7.65, 12.02], [-1.85, 7.93, 12.13], [-0.62, 4.43, 12.49], [3.56, 5.1, 12.61], [1.22, 3.58, 12.65], [-4.33, 7.72, 13.6], [-6.66, 6.21, 13.65], [-2.49, 6.87, 13.75], [-2.26, 9.63, 14.2], [2.75, 3.62, 14.26], [2.53, 5.56, 15.03], [-5.51, 6.76, 15.34], [1.41, 2.71, 15.61], [-1.88, 7.4, 15.68], [-0.5, 3.19, 16.12], [-0.28, 5.2, 16.5], [-3.45, 9.75, 16.74], [3.54, 5.77, 16.93], [-4.48, 7.01, 17.25], [0.32, 2.93, 18.0], [-4.79, 8.86, 18.06], [0.42, 5.59, 18.54], [2.31, 4.69, 18.72], [-1.66, 6.21, 18.72], [-5.54, 7.51, 19.61], [-3.33, 9.03, 19.62], [-1.44, 8.13, 19.8], [3.76, 4.86, 20.28], [-0.33, 4.61, 20.33], [-2.72, 6.71, 21.08], [-4.57, 7.95, 21.4], [2.43, 3.97, 21.59], [0.27, 2.34, 21.84], [0.49, 4.35, 22.22], [-5.32, 6.32, 22.66], [-2.43, 11.01, 22.73], [-1.69, 6.97, 22.99], [-3.55, 8.16, 23.3], [-3.77, 10.1, 24.07], [1.24, 4.09, 24.14], [-4.7, 6.85, 24.58], [0.48, 1.33, 24.68], [3.3, 6.0, 24.73], [-2.26, 10.15, 25.7], [-4.56, 8.63, 25.72], [0.63, 3.1, 25.81], [0.82, 5.8, 26.2], [4.84, 6.04, 26.28], [-1.58, 7.94, 27.13], [-3.42, 9.15, 27.42], [3.63, 5.18, 27.84], [1.33, 3.66, 27.72], [1.57, 5.63, 28.08], [-4.41, 7.66, 28.67], [-0.4, 5.89, 28.69], [0.67, 2.15, 29.08], [-2.5, 9.33, 29.37], [2.28, 5.58, 29.98], [-2.8, 11.23, 30.08], [-3.68, 8.18, 30.87], [-1.91, 6.82, 31.04], [0.89, 3.39, 30.94], [-1.73, 5.15, 7.48], [0.8, 6.7, 7.73], [-3.46, 6.0, 7.86], [0.91, 8.49, 8.65], [-2.27, 2.1, 8.28], [-4.71, 4.24, 8.8], [-1.53, 11.65, 9.09], [-0.64, 7.69, 9.67], [-2.88, 6.16, 9.95], [-1.52, 1.96, 10.19], [-1.19, 3.92, 10.55], [1.66, 8.65, 10.65], [-3.84, 4.61, 10.95], [-5.67, 5.73, 11.16], [0.3, 7.65, 12.02], [-0.84, 1.75, 12.13], [-1.63, 10.61, 12.49], [-2.62, 5.1, 12.61], [0.21, 9.77, 12.65], [1.85, 7.72, 13.6], [-0.49, 6.21, 13.65], [3.68, 6.87, 13.75], [-1.25, 3.45, 14.2], [-3.43, 3.62, 14.26], [-3.65, 5.56, 15.03], [0.67, 6.76, 15.34], [0.4, 8.9, 15.61], [-0.87, 1.21, 15.68], [-1.51, 9.38, 16.12], [-1.29, 11.39, 16.5], [-2.44, 3.56, 16.74], [-2.63, 5.77, 16.93], [1.7, 7.01, 17.25], [-0.7, 9.11, 18.0], [1.39, 8.86, 18.06], [-5.76, 5.59, 18.54], [-3.87, 4.69, 18.72], [4.52, 6.21, 18.72], [0.64, 7.51, 19.61], [-2.32, 2.85, 19.62], [-0.43, 1.95, 19.8], [-2.41, 4.86, 20.28], [-1.34, 10.79, 20.33], [3.46, 6.71, 21.08], [1.61, 7.95, 21.4], [-3.75, 3.97, 21.59], [-0.74, 8.52, 21.84], [-0.52, 10.53, 22.22], [0.86, 6.32, 22.66], [-1.42, 4.83, 22.73], [-0.68, 0.78, 22.99], [2.63, 8.16, 23.3], [-2.76, 3.92, 24.07], [0.23, 10.27, 24.14], [1.47, 6.85, 24.58], [-0.53, 7.51, 24.68], [-2.87, 6.0, 24.73], [-1.24, 3.95, 25.76], [1.6, 8.64, 25.74], [-0.43, 9.27, 25.81], [-5.34, 5.97, 26.37], [-1.37, 6.01, 26.4], [-0.4, 1.79, 27.14], [-2.28, 2.86, 27.39], [-2.7, 4.97, 27.94], [-0.02, 9.93, 27.74], [-4.66, 5.63, 28.3], [1.69, 7.64, 28.34], [-6.45, 6.17, 29.31], [-0.51, 8.27, 29.02], [-1.35, 2.74, 29.51], [-4.01, 5.32, 30.24], [-1.81, 4.98, 29.92], [1.99, 7.85, 30.5], [0.16, 1.11, 31.9], [-0.25, 10.02, 31.98], [-5.19, 6.28, 42.93], [-4.26, 3.71, 42.25], [-1.75, 10.4, 41.45], [-5.19, 6.27, 40.4], [-4.25, 3.69, 39.5], [-1.75, 10.38, 38.55], [-5.19, 6.25, 37.61], [0.9, 9.86, 36.69], [-1.81, 10.36, 35.74], [-5.21, 6.16, 34.71], [-4.32, 3.7, 33.76], [-2.17, 10.32, 32.88], [-5.4, 5.91, 31.78], [-1.6, 3.19, 42.93], [-0.66, 0.62, 42.25], [1.84, 7.31, 41.45], [-1.6, 3.18, 40.4], [-0.66, 0.6, 39.5], [1.85, 7.29, 38.55], [-1.6, 3.16, 37.61], [4.53, 6.76, 36.7], [1.83, 7.29, 35.86], [-1.49, 3.1, 34.72], [4.51, 6.73, 33.74], [1.84, 7.35, 33.19], [-1.03, 3.05, 31.85], [-0.81, 7.83, 42.93], [0.12, 5.26, 42.25], [-2.54, 5.76, 41.45], [-0.81, 7.82, 40.4], [0.13, 5.24, 39.5], [-2.53, 5.75, 38.55], [-0.81, 7.8, 37.61], [0.11, 5.22, 36.71], [-2.53, 5.67, 35.69], [-0.86, 7.81, 34.78], [0.09, 5.22, 33.88], [-2.42, 5.64, 32.8], [-0.62, 8.04, 31.99], [2.78, 4.74, 42.93], [-3.47, 8.35, 42.25], [1.06, 2.67, 41.45], [2.78, 4.73, 40.4], [-3.47, 8.33, 39.5], [1.06, 2.65, 38.55], [2.78, 4.71, 37.61], [-3.48, 8.28, 36.69], [1.09, 2.6, 35.78], [2.72, 4.67, 34.81], [-3.46, 8.13, 33.86], [1.28, 2.55, 32.96], [2.11, 4.89, 31.94]], "largest_force_eV_per_A": 0.064}, "notes_on_the_results": {"warnings": ["The Fermi level has reached r²SCAN's own conduction band, whose carriers hold it back, so the barriers are less sure. The edges are read just behind the relaxed atoms.", "A negative barrier's size isn't reliable, since the edges were corrected after the charge had settled, and the k-mesh misses the band's extremum. It means that there is little or no barrier, and that the other is about the gap.", "The joined cell has rearranged, moving an atom of O in In₄Sn₃O₁₂ by 1.9 Å, and another search could end elsewhere.", "The crystals have begun to react or mix, and the values include that. These atoms have lost at least half of their shortest bonds to their own crystal, and are bonded to the other: 2 O of In₄Sn₃O₁₂ (from In to Nb) and 1 O of In₄Sn₃O₁₂ (from Sn to Nb)."]}, "run_times": ["structure search with the learned potential PET-MAD and D3 (204 atoms): 1,278 s on 16 vCPUs (Intel Xeon).", "r²SCAN+rVV10 potentials and edges of a bulk crystal in our DFT code (38 atoms): 14 s on 16 vCPUs (AMD EPYC).", "HSE06 band edges of a bulk crystal in our DFT code (38 atoms): 17 s on 60 vCPUs (AMD EPYC).", "r²SCAN+rVV10 relaxation of a slab in our DFT code, 7 runs (52 to 204 atoms): 35 to 1,981 s each on 16 vCPUs (AMD EPYC, Intel Xeon).", "r²SCAN+rVV10 single point of a slab in our DFT code, 3 runs (204 atoms): 229 to 362 s each on 60 vCPUs (AMD EPYC).", "r²SCAN+rVV10 single point of a slab in our DFT code, 4 runs (52 to 152 atoms): 52 to 295 s each on 16 vCPUs (AMD EPYC, Intel Xeon)."]}